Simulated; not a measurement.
{"formula": "Ta2Pd3S8", "space_group": "Pbam", "property": "phonon spectrum", "method": {"name": "harmonic phonons by finite displacements in r²SCAN", "program": "The DFT code for the forces and phonopy 4.13 for the interpolation, with our own scripts for the force constants and sums", "known_error": "In our tests of r²SCAN on insulators without moments, the highest optical frequency at Γ, without any longitudinal shift, was typically 1.3% from the measured one (91 crystals) and the entropy at 298 K 1.2% (62), with nine in ten within about 6 and 4%, but one soft polar mode was 30% too low."}, "notes": ["The force constants are from frozen waves at 8 distinct wavevectors, on a superlattice that is at least 6 Å across.", "The LO–TO splitting is from Born charges and ε∞ found by perturbation theory with r²SCAN.", "On a superlattice under 10 Å across the displacements may be off by 5% or more, since it has few of the long waves on which they rest.", "The sums over the modes are given whether or not the crystal survives to each temperature, and leave out anharmonicity and thermal expansion.", "An instability between the calculated wavevectors could be missed, as could a weak one to a uniform strain.", "The Debye temperature is that of a Debye spectrum with the same mean frequency, and can lie far from the usual one, which rests on the sound waves.", "The dispersion's lines are in the reciprocal axes of the conventional cell, and run from Γ up to the wave that doubles the primitive cell. A point with * is interpolated, which is least sure for the lowest branches, and can make a real mode imaginary. At ζ = 0 the longitudinal modes have their shift for that direction. On a superlattice under 10 Å across, a low mode with * can be off by half or more, as one was in our test of HfVGe.", "Wavevectors q are in the reciprocal axes of the conventional cell.", "The values leave out spin–orbit coupling."], "structure": {"cell": {"a": 10.639, "b": 14.773, "c": 3.452}, "sites": [["Pd", "2a", 0, 0, 0], ["Pd", "4g", 0.1391, 0.2758, 0], ["Ta", "4h", 0.1994, 0.8776, 0.5], ["S", "4g", 0.0341, 0.8441, 0], ["S", "4g", 0.2202, 0.9982, 0], ["S", "4h", 0.0724, 0.3737, 0.5], ["S", "4h", 0.2349, 0.7152, 0.5]], "relaxed_in": "r²SCAN", "starting_structure": "a guess, made by putting other elements into another crystal's structure, and relaxing or resizing it with learned potentials"}, "values": {"has_imaginary_modes": false, "highest_frequency_cm-1": 396, "optical_frequencies_at_gamma_cm-1": [23, 33, 38, 38, 50, 54, 63, 67, 73, 75, 82, 85, 87, 99, 101, 102, 102, 103, 107, 129, 137, 148, 156, 170, 170, 176, 178, 233, 236, 247, 247, 249, 250, 252, 255, 273, 273, 274, 275, 278, 278, 289, 290, 292, 292, 292, 293, 300, 301, 304, 309, 315, 315, 315, 316, 320, 324, 325, 327, 328, 330, 349, 352, 368, 370, 371, 375, 383, 384, 385, 386, 390, 391, 394, 396], "frequencies_at_zone_boundary_cm-1": {"q = (0, 1/2, 0)": [15, 15, 21, 21, 37, 37, 38, 38, 54, 54, 72, 72, 84, 84, 87, 87, 97, 97, 99, 99, 105, 105, 134, 134, 152, 152, 170, 170, 178, 178, 234, 234, 247, 247, 249, 249, 254, 254, 274, 274, 275, 275, 278, 278, 290, 290, 292, 292, 292, 292, 301, 301, 308, 308, 315, 315, 316, 316, 323, 323, 326, 326, 330, 330, 350, 350, 369, 369, 373, 373, 384, 384, 386, 386, 391, 391, 395, 395], "q = (1/2, 1/2, 0)": [22, 22, 26, 26, 31, 31, 44, 44, 52, 52, 74, 74, 79, 79, 84, 84, 100, 100, 102, 102, 105, 105, 134, 134, 151, 151, 173, 173, 175, 175, 234, 234, 247, 247, 251, 251, 253, 253, 274, 274, 274, 274, 278, 278, 290, 290, 292, 292, 292, 292, 301, 301, 305, 305, 315, 315, 316, 316, 323, 323, 326, 326, 329, 329, 351, 351, 368, 368, 373, 373, 385, 385, 386, 386, 390, 390, 395, 395], "q = (1/2, 0, 0)": [24, 24, 32, 32, 32, 32, 40, 40, 50, 50, 66, 66, 84, 84, 88, 88, 100, 100, 100, 100, 105, 105, 134, 134, 151, 151, 172, 172, 177, 177, 234, 234, 247, 247, 250, 250, 253, 253, 274, 274, 275, 275, 278, 278, 290, 290, 292, 292, 293, 293, 301, 301, 305, 305, 315, 315, 316, 316, 323, 323, 326, 326, 329, 329, 351, 351, 368, 368, 373, 373, 385, 385, 386, 386, 390, 390, 395, 395], "q = (0, 0, 1/2)": [82, 85, 101, 102, 102, 102, 103, 104, 111, 115, 116, 117, 119, 120, 121, 121, 136, 137, 137, 137, 139, 141, 165, 167, 175, 177, 183, 184, 185, 185, 223, 225, 228, 229, 258, 259, 259, 261, 283, 283, 284, 285, 286, 287, 295, 295, 302, 304, 308, 309, 309, 311, 311, 314, 317, 321, 321, 322, 323, 325, 326, 326, 327, 328, 330, 330, 332, 333, 352, 352, 371, 373, 376, 376, 379, 383, 387, 389], "q = (1/2, 0, 1/2)": [84, 84, 102, 102, 102, 102, 103, 103, 114, 114, 116, 116, 119, 119, 127, 127, 129, 129, 137, 137, 140, 140, 171, 171, 172, 172, 184, 184, 184, 184, 226, 226, 226, 226, 259, 259, 259, 259, 283, 283, 285, 285, 287, 287, 295, 295, 303, 303, 308, 308, 311, 311, 312, 312, 319, 319, 321, 321, 325, 325, 327, 327, 327, 327, 331, 331, 332, 332, 352, 352, 374, 374, 374, 374, 381, 381, 388, 388], "q = (0, 1/2, 1/2)": [84, 84, 102, 102, 102, 102, 103, 103, 113, 113, 116, 116, 120, 120, 120, 120, 136, 136, 137, 137, 141, 141, 166, 166, 176, 176, 183, 183, 185, 185, 224, 224, 228, 228, 258, 258, 260, 260, 283, 283, 285, 285, 287, 287, 295, 295, 303, 303, 309, 309, 311, 311, 311, 311, 319, 319, 321, 321, 324, 324, 326, 326, 328, 328, 330, 330, 333, 333, 352, 352, 372, 372, 376, 376, 381, 381, 388, 388], "q = (1/2, 1/2, 1/2)": [84, 84, 102, 102, 102, 102, 103, 103, 114, 114, 116, 116, 119, 119, 127, 127, 129, 129, 136, 136, 141, 141, 172, 172, 172, 172, 184, 184, 184, 184, 226, 226, 226, 226, 259, 259, 259, 259, 283, 283, 285, 285, 287, 287, 295, 295, 303, 303, 309, 309, 311, 311, 312, 312, 319, 319, 321, 321, 324, 324, 326, 326, 328, 328, 331, 331, 331, 331, 352, 352, 374, 374, 374, 374, 381, 381, 388, 388]}, "dispersion_cm-1": {"(ζ, 0, 0)": {"ζ = 0": [0, 0, 0, 23, 33, 37, 38, 50, 54, 63, 68, 73, 75, 82, 85, 87, 99, 101, 102, 102, 103, 107, 129, 139, 148, 156, 170, 170, 176, 181, 233, 236, 247, 247, 249, 250, 252, 255, 273, 274, 274, 275, 278, 278, 289, 290, 292, 292, 292, 293, 300, 301, 304, 310, 315, 315, 315, 316, 320, 324, 325, 327, 328, 331, 349, 352, 368, 370, 371, 375, 384, 385, 385, 386, 390, 391, 394, 396], "ζ = 1/4*": [13, 18, 18, 26, 33, 37, 39, 47, 54, 59, 59, 73, 82, 83, 85, 88, 99, 101, 101, 102, 104, 106, 131, 138, 148, 154, 170, 173, 175, 180, 233, 235, 247, 247, 249, 251, 251, 255, 274, 274, 274, 275, 278, 278, 289, 290, 292, 292, 292, 293, 300, 302, 303, 308, 315, 315, 315, 316, 321, 324, 325, 327, 328, 330, 350, 352, 368, 369, 372, 374, 385, 385, 386, 386, 390, 391, 395, 396], "ζ = 1/2": [24, 24, 32, 32, 32, 32, 40, 40, 50, 50, 66, 66, 84, 84, 88, 88, 100, 100, 100, 100, 105, 105, 134, 134, 151, 151, 172, 172, 177, 177, 234, 234, 247, 247, 250, 250, 253, 253, 274, 274, 275, 275, 278, 278, 290, 290, 292, 292, 293, 293, 301, 301, 305, 305, 315, 315, 316, 316, 323, 323, 326, 326, 329, 329, 351, 351, 368, 368, 373, 373, 385, 385, 386, 386, 390, 390, 395, 395]}, "(0, ζ, 0)": {"ζ = 0": [0, 0, 0, 23, 33, 37, 38, 50, 54, 64, 67, 73, 75, 82, 85, 87, 99, 101, 102, 102, 103, 107, 129, 137, 148, 156, 170, 172, 176, 179, 233, 236, 247, 247, 249, 250, 252, 256, 273, 274, 275, 275, 278, 278, 289, 290, 292, 292, 292, 293, 300, 304, 304, 309, 315, 315, 315, 316, 320, 324, 325, 328, 330, 330, 349, 352, 368, 370, 372, 375, 383, 384, 385, 386, 390, 392, 394, 396], "ζ = 1/4*": [8, 13, 15, 21, 33, 38, 38, 45, 54, 58, 69, 74, 80, 83, 85, 88, 99, 100, 100, 100, 104, 107, 131, 136, 149, 155, 170, 172, 176, 178, 233, 235, 247, 247, 249, 250, 252, 255, 273, 274, 275, 275, 278, 278, 289, 290, 292, 292, 292, 293, 300, 302, 306, 309, 315, 315, 316, 316, 321, 324, 326, 327, 330, 330, 350, 351, 368, 370, 372, 375, 383, 384, 385, 386, 390, 391, 395, 396], "ζ = 1/2": [15, 15, 21, 21, 37, 37, 38, 38, 54, 54, 72, 72, 84, 84, 87, 87, 97, 97, 99, 99, 105, 105, 134, 134, 152, 152, 170, 170, 178, 178, 234, 234, 247, 247, 249, 249, 254, 254, 274, 274, 275, 275, 278, 278, 290, 290, 292, 292, 292, 292, 301, 301, 308, 308, 315, 315, 316, 316, 323, 323, 326, 326, 330, 330, 350, 350, 369, 369, 373, 373, 384, 384, 386, 386, 391, 391, 395, 395]}, "(0, 0, ζ)": {"ζ = 0": [0, 0, 0, 23, 33, 37, 38, 50, 54, 63, 67, 73, 75, 82, 86, 87, 99, 101, 102, 102, 103, 112, 129, 137, 148, 156, 170, 170, 176, 179, 233, 236, 247, 247, 249, 250, 252, 255, 273, 273, 274, 275, 278, 278, 289, 292, 292, 292, 293, 300, 300, 301, 304, 309, 315, 315, 315, 320, 324, 325, 325, 327, 328, 330, 349, 352, 368, 370, 371, 375, 383, 384, 385, 386, 390, 391, 394, 396], "ζ = 1/4*": [56, 56, 72, 72, 74, 76, 80, 85, 96, 96, 101, 107, 111, 112, 115, 117, 121, 123, 126, 132, 144, 150, 159, 160, 160, 162, 164, 165, 165, 166, 240, 240, 240, 241, 254, 256, 258, 259, 262, 265, 271, 272, 294, 294, 295, 296, 297, 298, 298, 299, 300, 303, 305, 305, 313, 316, 316, 317, 322, 322, 326, 326, 326, 327, 348, 349, 354, 356, 359, 362, 378, 379, 380, 380, 384, 385, 391, 391], "ζ = 1/2": [82, 85, 101, 102, 102, 102, 103, 104, 111, 115, 116, 117, 119, 120, 121, 121, 136, 137, 137, 137, 139, 141, 165, 167, 175, 177, 183, 184, 185, 185, 223, 225, 228, 229, 258, 259, 259, 261, 283, 283, 284, 285, 286, 287, 295, 295, 302, 304, 308, 309, 309, 311, 311, 314, 317, 321, 321, 322, 323, 325, 326, 326, 327, 328, 330, 330, 332, 333, 352, 352, 371, 373, 376, 376, 379, 383, 387, 389]}}, "density_of_states": {"bin_width_cm-1": 20, "percent_of_modes": [0, 1, 2, 4, 6, 7, 7, 3, 6, 1, 0, 3, 7, 4, 10, 12, 9, 4, 5, 7]}, "mean_frequency_cm-1": 237, "mean_frequency_by_element_cm-1": {"Pd": 165, "Ta": 146, "S": 287}, "debye_temperature_of_the_mean_frequency_K": 455, "widest_gap_cm-1": 38, "branch_groups": [{"branches": 30, "range_cm-1": [0, 185], "kinetic_energy_percent": {"Pd": 46, "Ta": 33, "S": 21}}, {"branches": 48, "range_cm-1": [223, 396], "kinetic_energy_percent": {"S": 87}}], "zero_point_energy_meV_per_atom": 44.1, "vibrational_free_energy_meV_per_atom": {"50 K": 44, "100 K": 41, "200 K": 27, "298 K": 4, "600 K": -108, "1000 K": -314}, "vibrational_entropy_J_per_K_mol_atoms": {"50 K": 2.5, "100 K": 7.8, "200 K": 18.5, "298 K": 26.8, "600 K": 43.1, "1000 K": 55.5}, "isochoric_heat_capacity_J_per_K_mol_atoms": {"50 K": 4.6, "100 K": 11.3, "200 K": 19.2, "298 K": 22.0, "600 K": 24.2, "1000 K": 24.7}, "isochoric_specific_heat_at_298_K_J_per_g_K": 0.305, "mean_on_site_force_constant_N_per_m": {"Pd": 223, "Ta": 311, "S": 168}, "rms_displacement_along_one_axis_at_298_K_Å": {"Pd": 0.087, "Ta": 0.079, "S": 0.091}, "rms_displacement_along_one_axis_at_0_K_Å": {"Pd": 0.036, "Ta": 0.03, "S": 0.048}, "rms_displacement_by_axis_at_298_K_Å": {"Pd": {"a": 0.087, "b": 0.088, "c": 0.086}, "Ta": {"a": 0.081, "b": 0.083, "c": 0.073}, "S": {"a": 0.093, "b": 0.091, "c": 0.088}}}, "ground_state": {"method": "r²SCAN", "program": "dft", "energy_above_hull_meV_per_atom": 0, "magnetic_order": "none"}, "notes_on_the_results": {"notes": ["The optical frequencies at Γ are without the shift of the longitudinal modes, which takes none above the highest.", "The zone's boundary is listed only where a wave doubles the cell. The softest mode there has 41% of its kinetic energy on Ta, 31% on Pd and 28% on S, and moves the atoms mostly along c.", "The remaining notes are on the crystal's structure and ground state.", "At its size, the gap in r²SCAN is typically 20 to 40% too narrow, by our tests, and can be under half the real one."]}, "run_times": {"this_property": ["r²SCAN single point, 115 runs: from 15 s (26 atoms, 64 k-points) to 3.0 min (52 atoms, 32 k-points) on 16 vCPUs, summing to 2.1 h.", "r²SCAN DFPT permittivity and Born charges with their ground state (26 atoms, 60 k-points, further k-points of its own for the field's response): 4.3 min on 16 vCPUs (Intel Xeon).", "phonopy, phonon spectrum and thermal properties from given force constants (26 atoms): 11 s on 4 vCPUs (Intel Xeon).", "phonopy, phonon density of states from given force constants (26 atoms): 2 s on 4 vCPUs (Intel Xeon).", "phonopy, phonon dispersion from given force constants (26 atoms): 2 s on 4 vCPUs (Intel Xeon).", "Together these used 34 vCPU-hours."]}}